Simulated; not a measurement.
{"series": "Adsorption of the radicals CH3, NH2, OH and F on Ru(0001), with a full layer of H in fcc hollows", "what_changes": "the element", "about": "These values are gathered from the members' own records, and the series may have further members that aren't given here. A pair of members is compared in the methods that have both. The methods disagree on it if two put it in opposite orders, each by more than any stated margin, and it's otherwise too close to tell if one is within that margin. Signs are counted likewise. A percentage is null where the mean size is within the margin. Agreement between methods doesn't show that they're right.", "quantities": [{"quantity": "adsorption energy, in eV", "methods_and_checks": ["Plane-wave PAW DFT, with one adsorbate in a periodic slab's cell. A learned potential proposed the poses, r²SCAN+rVV10 relaxed the best, and the other functionals took its lowest structure, which they relaxed again on metals and left as it was elsewhere, so another form may be lower in them. Each value is for the lowest structure found in which the adsorbate stays whole, counted from the clean slab and the free adsorbate, and is negative for binding. A member that reacted in every start, or in effect in its lowest structure, is missing. Reactions weren't searched for and no barrier was calculated, so a member with no remark on a lower product may be only metastable too. Members can also differ in their cell, as each one's coverage shows, and unlike surfaces in their slab's thickness and in how fully they're ended."], "members": [{"member": "CH3", "note": "1.0 per nm²; C bonded to the surface's Ru at 2.21 Å; the search also met a lower product of a reaction, at -1.94 eV in r²SCAN+rVV10; its class is unchecked against measurements", "r²SCAN+rVV10": -1.06, "rev-vdW-DF2": -1.22, "vdW-DF2": -0.9, "RPBE": -0.74}, {"member": "NH2", "note": "1.0 per nm²; N bonded to the surface's Ru at 2.09 Å; the search also met a lower product of a reaction, at -2.66 eV in r²SCAN+rVV10; its class is unchecked against measurements", "r²SCAN+rVV10": -2.07, "rev-vdW-DF2": -2.18, "vdW-DF2": -1.7, "RPBE": -1.54}, {"member": "F", "note": "1.0 per nm²; F bonded to the surface's Ru at 1.99 Å; the search also met a lower product of a reaction, at -3.34 eV in r²SCAN+rVV10; its class is unchecked against measurements", "r²SCAN+rVV10": -2.86, "rev-vdW-DF2": -3.09, "vdW-DF2": -2.89, "RPBE": -2.61}], "agreement": {"margin": 0.05, "all methods": {"on_each_member's_sign": {"agree": 3, "disagree": 0}, "on_each_pair's_order": {"agree": 3, "disagree": 0}}, "rev-vdW-DF2 against r²SCAN+rVV10": {"on_each_member's_sign": {"agree": 3, "disagree": 0}, "on_each_pair's_order": {"agree": 3, "disagree": 0}, "mean_difference": -0.167, "mean_absolute_difference_as_percent_of_the_mean_size": 8.3, "mean_absolute_difference_in_changes_between_members_as_percent_of_their_mean_size": 6.7}, "vdW-DF2 against r²SCAN+rVV10": {"on_each_member's_sign": {"agree": 3, "disagree": 0}, "on_each_pair's_order": {"agree": 3, "disagree": 0}, "mean_difference": 0.167, "mean_absolute_difference_as_percent_of_the_mean_size": 9.3, "mean_absolute_difference_in_changes_between_members_as_percent_of_their_mean_size": 22.2}, "RPBE against r²SCAN+rVV10": {"on_each_member's_sign": {"agree": 3, "disagree": 0}, "on_each_pair's_order": {"agree": 3, "disagree": 0}, "mean_difference": 0.367, "mean_absolute_difference_as_percent_of_the_mean_size": 18.4, "mean_absolute_difference_in_changes_between_members_as_percent_of_their_mean_size": 15.6}}}]}